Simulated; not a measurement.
{"series": "The 180° wall on (010), with the tetragonal pattern reversed and the polar layers in register, which is locally Pbca, moving so that the threefold oxygens pass through the cations' plane, into the next tetrahedron along c, in HfO₂, with a vacancy of O, with a charge of +2, at (0.25, 0.75, 0.25) of the non-polar parent's cell", "what_changes": "the biaxial strain", "about": "These values are gathered from the members' own records, and the series may have further members that aren't given here. A pair of members is compared in the methods that have both. The methods disagree on it if two put it in opposite orders, each by more than any stated margin, and it's otherwise too close to tell if one is within that margin. Signs are counted likewise. A percentage is null where the mean size is within the margin. Agreement between methods doesn't show that they're right.", "quantities": [{"quantity": "the defect's binding energy to the wall, in eV", "methods_and_checks": ["Plane-wave PAW DFT at 0 K in the DFT code. The structures are r²SCAN+rVV10's, and the other methods are single points on those, scaled to their own lattices. No measured binding energy was found. In cells of 1.5 to 2.25 times the area, those of 54 cases in wurtzites changed on average by 7% of their mean size (one more took another form), three in PbTiO₃ by 27% and nine in HfO₂ by 23%."], "members": [{"member": "−2%", "LDA": -0.005, "HSE06": -0.003}, {"member": "0%", "r²SCAN": -0.003, "LDA": -0.003, "HSE06": -0.005}, {"member": "+1%", "r²SCAN": -0.001, "PBEsol": -0.001, "HSE06": -0.001}]}, {"quantity": "the barrier of the step through the defect, as the mean of its two directions, less the clean wall's, in eV", "methods_and_checks": ["Plane-wave PAW DFT at 0 K in the DFT code. The structures are r²SCAN+rVV10's, and the other methods are single points on those, scaled to their own lattices. These barriers are for a periodic cell, and none has been checked against a measurement. In AlN eight defects' effects on one changed by 100% of their mean size, on average, in a cell of twice the area."], "members": [{"member": "−2%", "note": "Switching carries the defect along, and a wall that leaves it behind wasn't calculated.", "r²SCAN+rVV10": 0.219, "r²SCAN": 0.23, "PBEsol": 0.202, "LDA": 0.185, "HSE06": 0.244}, {"member": "0%", "note": "Switching carries the defect along, and a wall that leaves it behind wasn't calculated.", "r²SCAN+rVV10": 0.208, "r²SCAN": 0.212, "PBEsol": 0.191, "LDA": 0.181, "HSE06": 0.219}, {"member": "+1%", "note": "Switching carries the defect along, and a wall that leaves it behind wasn't calculated.", "r²SCAN+rVV10": 0.186, "r²SCAN": 0.15, "PBEsol": 0.161, "LDA": 0.205, "HSE06": 0.131}], "agreement": {"margin": 0.02, "all methods": {"on_each_member's_sign": {"agree": 3, "disagree": 0}, "on_each_pair's_order": {"agree": 0, "disagree": 1, "too_close_to_tell": 2}}, "r²SCAN against r²SCAN+rVV10": {"on_each_member's_sign": {"agree": 3, "disagree": 0}, "on_each_pair's_order": {"agree": 2, "disagree": 0, "too_close_to_tell": 1}, "mean_difference": -0.007, "mean_absolute_difference_as_percent_of_the_mean_size": 8.3, "mean_absolute_difference_in_changes_between_members_as_percent_of_their_mean_size": 142.4}, "PBEsol against r²SCAN+rVV10": {"on_each_member's_sign": {"agree": 3, "disagree": 0}, "on_each_pair's_order": {"agree": 2, "disagree": 0, "too_close_to_tell": 1}, "mean_difference": -0.0197, "mean_absolute_difference_as_percent_of_the_mean_size": 9.6, "mean_absolute_difference_in_changes_between_members_as_percent_of_their_mean_size": 24.2}, "LDA against r²SCAN+rVV10": {"on_each_member's_sign": {"agree": 3, "disagree": 0}, "on_each_pair's_order": {"agree": 0, "disagree": 1, "too_close_to_tell": 2}, "mean_difference": -0.014, "mean_absolute_difference_as_percent_of_the_mean_size": 13.1, "mean_absolute_difference_in_changes_between_members_as_percent_of_their_mean_size": 160.6}, "HSE06 against r²SCAN+rVV10": {"on_each_member's_sign": {"agree": 3, "disagree": 0}, "on_each_pair's_order": {"agree": 2, "disagree": 0, "too_close_to_tell": 1}, "mean_difference": -0.00633, "mean_absolute_difference_as_percent_of_the_mean_size": 14.8, "mean_absolute_difference_in_changes_between_members_as_percent_of_their_mean_size": 242.4}}}, {"quantity": "the highest climb to pass the defect, in the harder direction, less the clean wall's barrier, in eV", "methods_and_checks": ["Plane-wave PAW DFT at 0 K in the DFT code. The structures are r²SCAN+rVV10's, and the other methods are single points on those, scaled to their own lattices. These barriers are for a periodic cell, and none has been checked against a measurement. In AlN eight defects' effects on one changed by 100% of their mean size, on average, in a cell of twice the area."], "members": [{"member": "−2%", "note": "Switching carries the defect along, and a wall that leaves it behind wasn't calculated.", "r²SCAN+rVV10": 0.33, "r²SCAN": 0.333, "PBEsol": 0.304, "LDA": 0.299, "HSE06": 0.356}, {"member": "0%", "note": "Switching carries the defect along, and a wall that leaves it behind wasn't calculated.", "r²SCAN+rVV10": 0.306, "r²SCAN": 0.321, "PBEsol": 0.279, "LDA": 0.269, "HSE06": 0.325}, {"member": "+1%", "note": "Switching carries the defect along, and a wall that leaves it behind wasn't calculated.", "r²SCAN+rVV10": 0.311, "r²SCAN": 0.327, "PBEsol": 0.284, "LDA": 0.288, "HSE06": 0.328}], "agreement": {"margin": 0.02, "all methods": {"on_each_member's_sign": {"agree": 3, "disagree": 0}, "on_each_pair's_order": {"agree": 0, "disagree": 0, "too_close_to_tell": 3}}, "r²SCAN against r²SCAN+rVV10": {"on_each_member's_sign": {"agree": 3, "disagree": 0}, "on_each_pair's_order": {"agree": 0, "disagree": 0, "too_close_to_tell": 3}, "mean_difference": 0.0113, "mean_absolute_difference_as_percent_of_the_mean_size": 3.6, "mean_absolute_difference_in_changes_between_members_as_percent_of_their_mean_size": null}, "PBEsol against r²SCAN+rVV10": {"on_each_member's_sign": {"agree": 3, "disagree": 0}, "on_each_pair's_order": {"agree": 1, "disagree": 0, "too_close_to_tell": 2}, "mean_difference": -0.0267, "mean_absolute_difference_as_percent_of_the_mean_size": 8.4, "mean_absolute_difference_in_changes_between_members_as_percent_of_their_mean_size": null}, "LDA against r²SCAN+rVV10": {"on_each_member's_sign": {"agree": 3, "disagree": 0}, "on_each_pair's_order": {"agree": 1, "disagree": 0, "too_close_to_tell": 2}, "mean_difference": -0.0303, "mean_absolute_difference_as_percent_of_the_mean_size": 9.6, "mean_absolute_difference_in_changes_between_members_as_percent_of_their_mean_size": null}, "HSE06 against r²SCAN+rVV10": {"on_each_member's_sign": {"agree": 3, "disagree": 0}, "on_each_pair's_order": {"agree": 1, "disagree": 0, "too_close_to_tell": 2}, "mean_difference": 0.0207, "mean_absolute_difference_as_percent_of_the_mean_size": 6.5, "mean_absolute_difference_in_changes_between_members_as_percent_of_their_mean_size": null}}}]}